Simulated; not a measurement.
{"material": "Pmmn RuB₂(001) on Pcca BiGaO₃(010)", "family": "metals on semiconductors and insulators", "design": {"substrate": "BiGaO3", "film": "RuB2", "fit": 1}, "method": "One abrupt interface between two stoichiometric slabs in vacuum, at 0 K, with the film strained to the substrate. Indices are on the axes of each space group's standard setting. Each crystal was relaxed beforehand in r²SCAN+rVV10 in VASP. The learned potential PET-MAD ranked its faces and endings, and with D3 chose the arrangement, and but for magnetic metals and some other magnets set the film's thinning and inner displacements and each slab's far face, which DFT holds as they are. r²SCAN+rVV10 in our DFT code (PAW, 480 eV, dipole correction) relaxed up to 6 Å on each side of the interface, and the same atoms of each slab alone, for up to three pairs of endings. The values are those of the pair with the highest work of separation less the cost of its two cuts, which is the potential's less what the bare slabs gain in DFT. Band edges are those of the unstrained bulk crystals in HSE06, plus any spin–orbit shift from r²SCAN in VASP, lined up by the atoms' potentials in each slab's middle, and followed to the interface along any field there.", "check_against_measurements": {"summary": "The barriers were compared with published measurements on 249 pairs, whatever face was measured and with a pair's two barriers related by its measured gap, and were 0.45 eV off for electrons and 0.53 for holes (root mean square), with the largest misses on wide gaps. Their differences between two substrates under one metal beat predicting none, though for electrons only narrowly without the gaps of over 5 eV, but those between two metals on one substrate didn't: they were 0.44 eV off against 0.38, though 70% of those measured at 0.2 eV or more had the right sign. The works were compared with those of 62 pairs, mostly from liquid drops on ceramics or glass and then raised by 28% (the median by which the solid metals' calculated surface energies exceed their liquids' measured surface tensions), and were 0.76 J/m² too high on average, most of all on nitrides, SiC and diamond, and their differences were worse than predicting none (1.04 against 0.54 J/m²). The dipole is unchecked. Where two metals' barriers were calculated to differ by 0.65 eV or more, the measured difference was typically a third of that, so a ranking of metals is the calculation's, and may not hold in real contacts. The 25 electron barriers that were calculated at 0.6 eV or less, with 1.5 eV or more for holes, were 0.5 eV too low on average. About a fifth of the library was added after this comparison: most of its magnets, ordered alloys and semimetals, every crystal of over 24 atoms, and those with Pr, Nd or a noble gas. Eleven electron barriers with those metals, seven of them Cr's, were then 0.77 eV off, or 0.43 without Cr on BN, which was 2.2 eV too low. Three more were stopped unfinished.", "properties": {"electron barrier": {"bar": "missed, with an error in a change of substrate of 0.63 eV, against a bar of 0.40 and 1.31 for predicting no change", "least_change_taken_as_resolved": "0.65 eV"}, "hole barrier": {"bar": "missed, with an error in a change of substrate of 0.80 eV, against a bar of 0.40 and 1.71 for predicting no change", "least_change_taken_as_resolved": "0.8 eV"}}, "failed": {"a barrier's change between two metals on one substrate": "an error of 0.44 eV, against a bar of 0.40 and 0.38 for predicting no change", "work of separation": "an error in a change of 1.04 J/m², against a bar of 0.45 and 0.54 for predicting no change"}}, "known_limit": "Against measurements of liquid metals on crystals with a gap, this method's works of separation did worse than predicting no change. They are those of ideal, clean faces, and can be many times the measured ones, above all on diamond, SiC and nitrides.", "warnings": ["Nothing tests how far the two crystals would react in time, or whether this interface could be grown. Other faces, endings or oxygen contents can give very different values."], "caution": "Some of these results are doubtful; see the notes after them.", "substrate": {"formula": "BiGaO3", "space_group": "Pcca", "lattice_lengths_A": [5.413, 5.143, 9.878], "face": "(010)", "cells_in_the_ending": 1, "outer_planes_before_relaxing": "Bi₂, O₄ at 1.2 Å, O₂ at 1.9 Å, Ga₄ at 2.6 Å (the cut goes through a plane of Bi₄, and leaves it partly filled, with Bi₂)", "on_the_relaxed_bare_face": "each element's outermost atom lies at a depth of 0.0 Å for Bi, 0.7 Å for O and 2.2 Å for Ga", "hse06_gap_eV": 2.94, "r2scan_rvv10_gap_without_spin_orbit_coupling_eV": 2.34, "spin_orbit_coupling_included": true, "bare_ionisation_energy_eV": 5.41, "bare_electron_affinity_eV": 2.47}, "film": {"formula": "RuB2", "space_group": "Pmmn", "lattice_lengths_A": [2.861, 4.645, 4.038], "face": "(001)", "cells_in_the_ending": 1, "outer_planes_before_relaxing": "Ru, B₂ at 0.8 Å, B₂ at 2.0 Å, Ru at 2.8 Å", "on_the_relaxed_bare_face": "each element's outermost atom lies at a depth of 0.0 Å for Ru and 0.7 Å for B", "note": "The lattice lengths are the unstrained crystal's, and the bare levels the strained film's.", "bare_work_function_eV": 3.69}, "fit": "4 cells of RuB₂(001) on 1 of BiGaO₃(010), with [110] along [100], in 53.5 Å² and 152 atoms; the film is strained by +3.3% and −2.6% in the plane and +0.0% along its normal", "values": {"electron_barrier_eV": 0.3, "hole_barrier_eV": 2.64, "work_of_separation_J_per_m2": 0.98, "shortest_distance_across_A": 2.11, "interface_dipole_eV": 0.92}, "standard_errors": {}, "definitions": {"electron_barrier_eV": "The substrate's conduction edge less the Fermi level.", "hole_barrier_eV": "The Fermi level less the substrate's valence edge.", "work_of_separation_J_per_m2": "The energy to part the interface into two relaxed slabs, with the film still strained.", "shortest_distance_across_A": "The shortest distance between an atom of the substrate and one of the film.", "interface_dipole_eV": "How far joining raises the film's levels against the substrate's, from where a common vacuum level puts them."}, "search": ["the learned potential PET-MAD, with D3's dispersion, relaxed 32 placings, and has a work of separation of 1.14 J/m² for this one", "BiGaO₃ ends, before relaxing and in one cell of its face, in Bi₂, O₄ at 1.2 Å, O₂ at 1.9 Å, Ga₄ at 2.6 Å (the cut goes through a plane of Bi₄, and leaves it partly filled, with Bi₂)", "RuB₂ ends, before relaxing and in one cell of its face, in Ru, B₂ at 0.8 Å, B₂ at 2.0 Å, Ru at 2.8 Å"], "other_endings": [], "bonding": "shortest distance across 2.11 Å (Ru–O, the film's atom first); contacts within 1.17 times their covalent radii and 0.7 Å of both atoms' shortest: Ru–O 5.6 per nm² at 2.11–2.30 Å, B–Bi 3.7 per nm² at 2.59–2.66 Å, Ru–Bi 3.7 per nm² at 2.64–2.89 Å", "structure": {"cell_A": [[5.413, 0.0, 0.0], [0.0, 9.878, 0.0], [0.0, 0.0, 46.08]], "symbols": "Bi Bi O O O O O O Ga Ga Ga Ga O O O O O O Bi Bi Bi Bi O O O O O O Ga Ga Ga Ga O O O O O O Bi Bi Bi Bi O O O O O O Ga Ga Ga Ga O O O O O O Bi Bi Bi Bi O O O O O O Ga Ga Ga Ga O O O O O O Bi Bi Ru B B B B Ru Ru B B B B Ru Ru B B B B Ru Ru B B B B Ru Ru B B B B Ru Ru B B B B Ru Ru B B B B Ru Ru B B B B Ru Ru B B B B Ru Ru B B B B Ru Ru B B B B Ru Ru B B B B Ru", "substrate_atoms": 80, "positions_from_the_learned_potential_A": [[4.05, 8.76, 7.07], [4.07, 3.83, 7.07], [3.37, 0.68, 7.76], [0.55, 9.03, 7.77], [4.76, 5.62, 7.76], [2.16, 4.09, 7.77], [3.08, 7.74, 8.72], [5.04, 2.81, 8.72], [4.22, 6.34, 9.33], [1.31, 3.54, 9.26], [1.4, 8.48, 9.26], [3.9, 1.41, 9.33], [2.5, 2.38, 10.09], [0.21, 7.32, 10.09], [2.17, 9.43, 10.65], [4.88, 0.55, 10.64], [0.54, 4.49, 10.65], [3.24, 5.49, 10.64], [4.05, 8.8, 11.85], [1.33, 1.16, 11.86], [1.37, 6.1, 11.86], [4.07, 3.86, 11.85], [3.22, 0.5, 13.05], [0.51, 9.37, 13.05], [4.9, 5.44, 13.05], [2.19, 4.44, 13.05], [2.71, 7.41, 13.71], [0.0, 2.47, 13.71], [4.06, 6.33, 14.43], [1.35, 3.55, 14.43], [1.35, 8.49, 14.43], [4.06, 1.39, 14.43], [2.71, 2.47, 15.15], [0.0, 7.41, 15.15], [2.19, 9.37, 15.81], [4.9, 0.5, 15.81], [0.51, 4.44, 15.81], [3.22, 5.44, 15.81], [4.06, 8.75, 17.0], [1.35, 1.13, 17.0], [1.35, 6.06, 17.0], [4.06, 3.81, 17.0], [3.22, 0.5, 18.19], [0.51, 9.37, 18.19], [4.9, 5.44, 18.19], [2.19, 4.44, 18.19], [2.71, 7.41, 18.86], [0.0, 2.47, 18.86], [4.06, 6.33, 19.57], [1.35, 3.55, 19.57], [1.35, 8.49, 19.57], [4.06, 1.39, 19.57], [2.71, 2.47, 20.29], [0.0, 7.41, 20.29], [2.19, 9.37, 20.96], [4.9, 0.5, 20.96], [0.51, 4.44, 20.96], [3.22, 5.44, 20.96], [4.07, 8.71, 22.04], [1.36, 0.95, 22.42], [1.38, 6.05, 22.09], [3.96, 3.68, 21.98], [3.22, 0.17, 23.48], [0.56, 9.1, 23.43], [5.09, 5.24, 23.51], [2.23, 4.44, 23.2], [2.65, 7.03, 24.57], [4.92, 2.48, 23.83], [4.28, 6.18, 24.92], [0.88, 3.72, 24.24], [1.34, 8.35, 24.96], [3.63, 1.5, 24.72], [1.92, 2.12, 24.54], [0.07, 7.25, 25.78], [1.67, 9.54, 26.31], [4.06, 1.42, 26.48], [0.82, 4.1, 26.03], [3.81, 4.93, 26.25], [0.83, 1.8, 26.63], [1.94, 5.7, 26.77], [0.4, 2.04, 39.01], [3.83, 1.58, 38.35], [1.03, 0.03, 38.35], [5.01, 2.55, 37.19], [1.2, 1.53, 37.19], [3.11, 2.05, 36.32], [0.4, 2.04, 35.13], [3.89, 1.54, 34.29], [0.97, 0.07, 34.29], [5.03, 2.54, 33.17], [1.18, 1.55, 33.17], [3.1, 2.05, 32.32], [0.4, 2.04, 31.13], [3.9, 1.55, 30.25], [0.98, 0.05, 30.26], [5.09, 2.52, 29.13], [1.18, 1.57, 29.17], [3.17, 2.0, 28.35], [1.75, 4.51, 39.01], [5.18, 4.05, 38.35], [2.38, 2.5, 38.35], [0.95, 5.02, 37.19], [2.55, 4.0, 37.19], [4.46, 4.52, 36.32], [1.75, 4.51, 35.13], [5.24, 4.01, 34.29], [2.32, 2.54, 34.29], [0.97, 5.01, 33.17], [2.53, 4.01, 33.17], [4.45, 4.51, 32.32], [1.76, 4.51, 31.12], [5.24, 4.01, 30.24], [2.33, 2.55, 30.24], [0.98, 4.96, 29.15], [2.49, 4.03, 29.07], [4.45, 4.54, 28.33], [3.11, 6.98, 39.01], [1.12, 6.52, 38.35], [3.74, 4.97, 38.35], [2.31, 7.49, 37.19], [3.91, 6.47, 37.19], [0.4, 6.98, 36.32], [3.1, 6.98, 35.13], [1.18, 6.48, 34.29], [3.67, 5.01, 34.29], [2.32, 7.48, 33.17], [3.89, 6.48, 33.17], [0.39, 6.99, 32.32], [3.1, 6.97, 31.14], [1.17, 6.48, 30.25], [3.67, 5.0, 30.23], [2.35, 7.47, 29.15], [3.81, 6.54, 29.11], [0.35, 7.03, 28.41], [4.46, 9.45, 39.01], [2.48, 8.99, 38.35], [5.09, 7.44, 38.35], [3.66, 0.08, 37.19], [5.26, 8.94, 37.19], [1.75, 9.45, 36.32], [4.46, 9.45, 35.13], [2.53, 8.95, 34.29], [5.03, 7.48, 34.29], [3.67, 0.07, 33.17], [5.24, 8.95, 33.17], [1.75, 9.45, 32.33], [4.46, 9.46, 31.14], [2.53, 8.96, 30.28], [4.99, 7.5, 30.28], [3.71, 0.02, 29.13], [5.19, 9.01, 29.12], [1.76, 9.41, 28.36]], "relaxed_positions_A": [[4.05, 8.76, 7.07], [4.07, 3.83, 7.07], [3.37, 0.68, 7.76], [0.55, 9.03, 7.77], [4.76, 5.62, 7.76], [2.16, 4.09, 7.77], [3.08, 7.74, 8.72], [5.04, 2.81, 8.72], [4.22, 6.34, 9.33], [1.31, 3.54, 9.26], [1.4, 8.48, 9.26], [3.9, 1.41, 9.33], [2.5, 2.38, 10.09], [0.21, 7.32, 10.09], [2.17, 9.43, 10.65], [4.88, 0.55, 10.64], [0.54, 4.49, 10.65], [3.24, 5.49, 10.64], [4.05, 8.8, 11.85], [1.33, 1.16, 11.86], [1.37, 6.1, 11.86], [4.07, 3.86, 11.85], [3.22, 0.5, 13.05], [0.51, 9.37, 13.05], [4.9, 5.44, 13.05], [2.19, 4.44, 13.05], [2.71, 7.41, 13.71], [0.0, 2.47, 13.71], [4.06, 6.33, 14.43], [1.35, 3.55, 14.43], [1.35, 8.49, 14.43], [4.06, 1.39, 14.43], [2.71, 2.47, 15.15], [0.0, 7.41, 15.15], [2.19, 9.37, 15.81], [4.9, 0.5, 15.81], [0.51, 4.44, 15.81], [3.22, 5.44, 15.81], [4.06, 8.75, 17.0], [1.35, 1.13, 17.0], [1.35, 6.06, 17.0], [4.06, 3.81, 17.0], [3.22, 0.5, 18.19], [0.51, 9.37, 18.19], [4.9, 5.44, 18.19], [2.19, 4.44, 18.19], [2.71, 7.41, 18.86], [0.0, 2.47, 18.86], [4.06, 6.33, 19.57], [1.35, 3.55, 19.57], [1.35, 8.49, 19.57], [4.06, 1.39, 19.57], [2.71, 2.47, 20.29], [0.0, 7.41, 20.29], [2.19, 9.37, 20.96], [4.9, 0.5, 20.96], [0.51, 4.44, 20.96], [3.22, 5.44, 20.96], [4.07, 8.72, 22.06], [1.37, 0.97, 22.41], [1.38, 6.07, 22.1], [3.96, 3.7, 22.02], [3.22, 0.18, 23.46], [0.55, 9.13, 23.41], [5.09, 5.22, 23.5], [2.24, 4.47, 23.22], [2.7, 7.1, 24.41], [4.95, 2.47, 23.82], [4.25, 6.17, 24.89], [0.9, 3.71, 24.26], [1.36, 8.35, 24.92], [3.67, 1.49, 24.71], [1.98, 2.15, 24.52], [0.11, 7.2, 25.7], [1.69, 9.52, 26.28], [4.13, 1.4, 26.47], [0.79, 4.09, 26.05], [3.76, 4.91, 26.2], [0.88, 1.76, 26.62], [1.91, 5.7, 26.77], [0.42, 2.05, 39.03], [3.85, 1.59, 38.38], [1.05, 0.04, 38.38], [5.03, 2.56, 37.21], [1.21, 1.54, 37.21], [3.12, 2.05, 36.34], [0.41, 2.05, 35.16], [3.9, 1.55, 34.31], [0.98, 0.08, 34.31], [5.04, 2.55, 33.19], [1.19, 1.55, 33.19], [3.12, 2.05, 32.34], [0.43, 2.06, 31.15], [3.92, 1.55, 30.28], [1.0, 0.05, 30.28], [5.11, 2.51, 29.15], [1.2, 1.59, 29.19], [3.17, 2.02, 28.37], [1.77, 4.52, 39.03], [5.2, 4.06, 38.38], [2.4, 2.51, 38.38], [0.97, 5.03, 37.21], [2.57, 4.01, 37.21], [4.48, 4.52, 36.34], [1.77, 4.52, 35.16], [5.26, 4.02, 34.31], [2.34, 2.55, 34.31], [0.98, 5.02, 33.19], [2.55, 4.02, 33.19], [4.47, 4.52, 32.34], [1.78, 4.52, 31.12], [5.25, 4.02, 30.27], [2.36, 2.54, 30.27], [0.99, 4.97, 29.16], [2.51, 4.02, 29.1], [4.48, 4.54, 28.35], [3.12, 6.99, 39.03], [1.14, 6.53, 38.38], [3.75, 4.98, 38.38], [2.32, 7.5, 37.21], [3.92, 6.48, 37.21], [0.42, 6.99, 36.34], [3.12, 6.99, 35.16], [1.2, 6.49, 34.31], [3.69, 5.02, 34.31], [2.34, 7.49, 33.19], [3.9, 6.49, 33.19], [0.41, 6.99, 32.35], [3.11, 6.99, 31.15], [1.18, 6.51, 30.28], [3.7, 5.01, 30.25], [2.38, 7.46, 29.15], [3.84, 6.55, 29.13], [0.36, 7.06, 28.43], [4.48, 9.46, 39.03], [2.49, 9.0, 38.38], [5.11, 7.45, 38.38], [3.68, 0.09, 37.21], [5.27, 8.95, 37.21], [1.77, 9.46, 36.34], [4.47, 9.46, 35.16], [2.55, 8.96, 34.31], [5.04, 7.49, 34.31], [3.69, 0.08, 33.19], [5.25, 8.96, 33.19], [1.77, 9.45, 32.35], [4.48, 9.47, 31.16], [2.55, 8.97, 30.3], [5.02, 7.5, 30.31], [3.72, 0.03, 29.16], [5.21, 9.02, 29.14], [1.78, 9.42, 28.39]], "largest_force_eV_per_A": 0.07}, "notes_on_the_results": {"warnings": ["BiGaO₃'s bare levels, and so the dipole, are those of its partly filled plane, and may be far from a real surface's. So may the line-up, where the crystals hardly bond.", "The joined cell has rearranged, moving an atom of O in BiGaO₃ by 1.2 Å, and another search could end elsewhere."]}, "run_times": ["structure search with the learned potential PET-MAD and D3 (152 atoms): 502 s on 16 vCPUs (AMD EPYC).", "r²SCAN+rVV10 potentials and edges of a bulk crystal in our DFT code (20 atoms): 7 s on 16 vCPUs (AMD EPYC).", "HSE06 band edges of a bulk crystal in our DFT code (20 atoms): 26 s on 60 vCPUs (AMD EPYC).", "r²SCAN+rVV10 relaxation of a slab in our DFT code, 3 runs (72 to 152 atoms): 52 to 466 s each on 16 vCPUs (AMD EPYC, Intel Xeon).", "r²SCAN+rVV10 single point of a slab in our DFT code, 3 runs (72 to 152 atoms): 29 to 231 s each on 16 vCPUs (AMD EPYC)."]}